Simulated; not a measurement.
{"material": "Ama2 Sr₂GeSe₄(100) on P4₂/nmc HfO₂(001)", "family": "junctions of semiconductors and insulators", "design": {"substrate": "HfO2 P4_2/nmc", "film": "Sr2GeSe4", "fit": 1}, "method": "One abrupt interface between two stoichiometric slabs in vacuum, at 0 K, with the film strained to the substrate. Indices are on the axes of each space group's standard setting. Each crystal was relaxed beforehand in r²SCAN+rVV10 in VASP. The learned potential PET-MAD ranked its faces and endings, and with D3 chose the arrangement, and but for magnetic metals and some other magnets set the film's thinning and inner displacements and each slab's far face, which DFT holds as they are. r²SCAN+rVV10 in our DFT code (PAW, 480 eV, dipole correction) relaxed up to 6 Å on each side of the interface, and the same atoms of each slab alone, for up to three pairs of endings. The values are those of the pair with the highest work of separation less the cost of its two cuts, which is the potential's less what the bare slabs gain in DFT. Band edges are those of the unstrained bulk crystals in HSE06, plus any spin–orbit shift from r²SCAN in VASP, lined up by the atoms' potentials in each slab's middle, and followed to the interface along any field there.", "check_against_measurements": {"summary": "The valence offsets were compared with published measurements on 103 pairs, whatever face was measured, and the conduction offsets on 40, many of them derived from measured gaps. They were 0.91 and 0.93 eV off (root mean square). Half of the valence offsets were within 0.38 eV, but 19 missed by over 1 eV, and the worst by 3.9 eV. Sorted afterwards, those with a face that is said to be made neutral by a partly filled plane, or with a warning of a field, did no better than predicting no change, and those with a gap of over 6 eV were about 1.2 eV off. The work and the dipole are unchecked. About a fifth of the library was added after this comparison: most of its magnets, ordered alloys and semimetals, every crystal of over 24 atoms, and those with Pr, Nd or a noble gas.", "properties": {"valence offset": {"bar": "missed, with a mean error in a change of 0.92 eV, against a bar of 0.35 and 1.76 for predicting no change", "least_change_taken_as_resolved": "0.95 eV"}, "conduction offset": {"bar": "missed, with a mean error in a change of 0.70 eV, against a bar of 0.35 and 1.42 for predicting no change", "least_change_taken_as_resolved": "0.95 eV"}}}, "warnings": ["Nothing tests how far the two crystals would react in time, or whether this interface could be grown. Other faces, endings or oxygen contents can give very different values."], "caution": "Some of these results are doubtful; see the notes after them.", "substrate": {"formula": "HfO2", "space_group": "P4_2/nmc", "lattice_lengths_A": [3.564, 3.564, 5.152], "face": "(001)", "cells_in_the_ending": 1, "outer_planes_before_relaxing": "O, Hf at 1.0 Å, O at 2.1 Å, O at 2.6 Å", "on_the_relaxed_bare_face": "each element's outermost atom lies at a depth of 0.0 Å for O and 0.9 Å for Hf", "hse06_gap_eV": 6.3, "r2scan_rvv10_gap_without_spin_orbit_coupling_eV": 5.16, "spin_orbit_coupling_included": true, "bare_ionisation_energy_eV": 9.05, "bare_electron_affinity_eV": 2.74}, "film": {"formula": "Sr2GeSe4", "space_group": "Ama2", "lattice_lengths_A": [10.294, 10.559, 7.439], "face": "(100)", "cells_in_the_ending": 2, "outer_planes_before_relaxing": "Sr, Se₂ at 0.6 Å, Sr₂Ge₂Se₄ at 2.6 Å", "on_the_relaxed_bare_face": "each element's outermost atom lies at a depth of 0.0 Å for Sr, 0.3 Å for Se and 2.2 Å for Ge", "note": "The lattice lengths are the unstrained crystal's, and the bare levels the strained film's.", "hse06_gap_eV": 2.63, "r2scan_rvv10_gap_without_spin_orbit_coupling_eV": 2.13, "spin_orbit_coupling_included": true, "bare_ionisation_energy_eV": 5.0, "bare_electron_affinity_eV": 2.37}, "fit": "2 cells of Sr₂GeSe₄(100) on 6 of HfO₂(001), with [001] along [100], in 76.2 Å² and 182 atoms; the film is strained by +1.3% and −4.2% in the plane and +2.1% along its normal", "values": {"valence_offset_eV": 2.55, "conduction_offset_eV": -1.13, "work_of_separation_J_per_m2": 0.56, "shortest_distance_across_A": 2.45, "interface_dipole_eV": -1.5, "alignment": "straddling (type I), with the lower conduction edge in Sr₂GeSe₄ and the higher valence edge in Sr₂GeSe₄"}, "standard_errors": {}, "definitions": {"valence_offset_eV": "The film's valence edge less the substrate's.", "conduction_offset_eV": "The film's conduction edge less the substrate's.", "work_of_separation_J_per_m2": "The energy to part the interface into two relaxed slabs, with the film still strained.", "shortest_distance_across_A": "The shortest distance between an atom of the substrate and one of the film.", "interface_dipole_eV": "How far joining raises the film's levels against the substrate's, from where a common vacuum level puts them."}, "search": ["the learned potential PET-MAD, with D3's dispersion, relaxed 32 placings, and has a work of separation of 0.58 J/m² for this one", "HfO₂ ends, before relaxing and in one cell of its face, in O, Hf at 1.0 Å, O at 2.1 Å, O at 2.6 Å", "Sr₂GeSe₄(100) is made neutral by a partly filled outer plane, and ends, before relaxing and in 2 cells of its face, in Sr, Se₂ at 0.6 Å, Sr₂Ge₂Se₄ at 2.6 Å"], "other_endings": [], "bonding": "shortest distance across 2.45 Å (Sr–O, the film's atom first); contacts within 1.17 times their covalent radii and 0.7 Å of both atoms' shortest: Sr–O 2.6 per nm² at 2.45–2.46 Å, Se–Hf 2.6 per nm² at 2.79–3.17 Å", "structure": {"cell_A": [[7.128, 0.0, 0.0], [0.0, 10.693, 0.0], [0.0, 0.0, 53.76]], "symbols": "O Hf O O Hf O O Hf O O Hf O O Hf O O Hf O O Hf O O Hf O O Hf O O Hf O O Hf O O Hf O O Hf O O Hf O O Hf O O Hf O O Hf O O Hf O O Hf O O Hf O O Hf O O Hf O O Hf O O Hf O O Hf O O Hf O O Hf O O Hf O O Hf O O Hf O O Hf O O Hf O O Hf O O Hf O O Hf O O Hf O O Hf O O Hf O O Hf O O Hf O O Hf O O Hf O Sr Se Se Sr Ge Se Se Sr Ge Se Se Se Se Sr Sr Se Se Sr Ge Se Se Sr Ge Se Se Se Se Sr Sr Se Se Sr Ge Se Se Sr Ge Se Se Se Se Sr Sr Se Se Sr Ge Se Se Sr Ge Se Se Se Se Sr", "substrate_atoms": 126, "positions_from_the_learned_potential_A": [[1.76, 0.01, 7.2], [1.76, 1.79, 8.14], [7.11, 1.79, 9.08], [1.76, 0.01, 9.81], [7.1, 0.0, 10.78], [7.12, 1.78, 11.78], [1.78, 0.0, 12.38], [1.78, 1.78, 13.39], [0.0, 1.78, 14.43], [1.78, 0.0, 14.93], [0.0, 0.0, 15.97], [0.0, 1.78, 17.01], [1.78, 0.0, 17.51], [1.78, 1.78, 18.54], [0.0, 1.83, 19.59], [1.78, 0.05, 20.14], [0.02, 0.03, 21.18], [0.28, 1.79, 22.18], [2.11, 0.02, 22.95], [2.35, 1.82, 23.86], [0.58, 1.82, 24.86], [1.76, 3.57, 7.2], [1.76, 5.35, 8.14], [7.11, 5.36, 9.08], [1.76, 3.57, 9.81], [7.1, 3.56, 10.78], [7.12, 5.35, 11.78], [1.78, 3.56, 12.38], [1.78, 5.35, 13.39], [0.0, 5.35, 14.43], [1.78, 3.56, 14.93], [0.0, 3.56, 15.97], [0.0, 5.35, 17.01], [1.78, 3.56, 17.51], [1.78, 5.35, 18.54], [0.0, 5.4, 19.53], [1.79, 3.6, 20.21], [7.1, 3.52, 21.14], [0.08, 5.35, 22.0], [2.22, 3.71, 23.11], [2.33, 5.4, 24.14], [0.29, 5.57, 24.67], [1.76, 7.14, 7.2], [1.76, 8.92, 8.14], [7.11, 8.92, 9.08], [1.76, 7.14, 9.81], [7.1, 7.13, 10.78], [7.12, 8.91, 11.78], [1.78, 7.13, 12.38], [1.78, 8.91, 13.39], [0.0, 8.91, 14.43], [1.78, 7.13, 14.93], [0.0, 7.13, 15.97], [0.0, 8.91, 17.01], [1.78, 7.13, 17.51], [1.78, 8.91, 18.54], [7.13, 8.91, 19.56], [1.84, 7.14, 20.17], [7.12, 7.15, 21.07], [0.46, 8.92, 22.04], [2.15, 7.01, 22.95], [1.83, 8.87, 23.7], [0.08, 8.66, 24.67], [5.32, 0.01, 7.2], [5.32, 1.79, 8.14], [3.54, 1.79, 9.08], [5.33, 0.01, 9.81], [3.54, 0.0, 10.78], [3.56, 1.78, 11.78], [5.35, 0.0, 12.38], [5.35, 1.78, 13.39], [3.56, 1.78, 14.43], [5.35, 0.0, 14.93], [3.56, 0.0, 15.97], [3.56, 1.78, 17.01], [5.35, 0.0, 17.51], [5.35, 1.78, 18.54], [3.57, 1.79, 19.56], [5.38, 0.04, 20.2], [3.54, 0.03, 21.12], [3.64, 1.81, 22.09], [5.71, 0.01, 22.95], [5.96, 1.75, 23.96], [4.1, 1.79, 24.77], [5.32, 3.57, 7.2], [5.32, 5.35, 8.14], [3.54, 5.36, 9.08], [5.33, 3.57, 9.81], [3.54, 3.56, 10.78], [3.56, 5.35, 11.78], [5.35, 3.56, 12.38], [5.35, 5.35, 13.39], [3.56, 5.35, 14.43], [5.35, 3.56, 14.93], [3.56, 3.56, 15.97], [3.56, 5.35, 17.01], [5.35, 3.56, 17.51], [5.35, 5.35, 18.54], [3.56, 5.35, 19.6], [5.35, 3.57, 20.16], [3.56, 3.61, 21.17], [3.97, 5.35, 22.16], [5.7, 3.46, 22.94], [5.74, 5.38, 23.57], [4.22, 5.64, 24.84], [5.32, 7.14, 7.2], [5.32, 8.92, 8.14], [3.54, 8.92, 9.08], [5.33, 7.14, 9.81], [3.54, 7.13, 10.78], [3.56, 8.91, 11.78], [5.35, 7.13, 12.38], [5.35, 8.91, 13.39], [3.56, 8.91, 14.43], [5.35, 7.13, 14.93], [3.56, 7.13, 15.97], [3.56, 8.91, 17.01], [5.35, 7.13, 17.51], [5.35, 8.91, 18.54], [3.56, 8.99, 19.58], [5.34, 7.17, 20.11], [3.6, 7.12, 21.18], [3.8, 8.94, 22.14], [5.64, 7.26, 22.77], [5.29, 8.95, 23.81], [3.56, 8.82, 24.78], [3.24, 1.91, 46.56], [5.34, 4.11, 46.22], [2.24, 9.71, 46.29], [0.13, 10.31, 44.17], [6.88, 4.25, 44.42], [4.7, 1.0, 44.27], [1.44, 2.58, 44.32], [3.56, 5.4, 44.0], [3.56, 9.59, 44.32], [0.85, 6.29, 44.71], [5.22, 7.96, 44.46], [5.78, 4.19, 42.32], [2.3, 9.42, 42.31], [3.29, 1.84, 41.75], [6.95, 7.14, 41.84], [5.77, 10.22, 41.13], [2.2, 4.87, 41.13], [0.08, 3.91, 39.15], [7.05, 10.18, 39.15], [4.55, 2.71, 39.14], [1.63, 1.11, 39.14], [3.65, 9.25, 39.15], [3.49, 4.84, 39.15], [0.99, 8.06, 39.14], [5.19, 6.46, 39.14], [5.77, 10.22, 37.16], [2.2, 4.87, 37.16], [3.3, 1.85, 36.51], [6.86, 7.19, 36.51], [5.77, 4.16, 35.87], [2.2, 9.51, 35.87], [0.1, 10.5, 33.89], [7.07, 4.22, 33.89], [4.57, 1.0, 33.89], [1.64, 2.6, 33.88], [3.66, 5.16, 33.89], [3.51, 9.57, 33.89], [1.01, 6.34, 33.89], [5.2, 7.95, 33.88], [5.77, 4.16, 31.91], [2.2, 9.51, 31.91], [3.41, 1.89, 31.16], [6.91, 7.23, 31.26], [5.9, 10.4, 30.71], [2.21, 4.84, 30.73], [0.03, 3.57, 29.04], [7.1, 10.25, 28.62], [4.44, 2.76, 28.33], [1.72, 1.09, 28.51], [3.67, 9.34, 28.95], [3.42, 4.81, 28.68], [1.05, 8.13, 28.7], [5.03, 6.49, 28.87], [5.54, 10.3, 26.85], [1.82, 4.98, 26.93], [6.68, 7.08, 26.45]], "relaxed_positions_A": [[1.76, 0.01, 7.2], [1.76, 1.79, 8.14], [7.11, 1.79, 9.08], [1.76, 0.01, 9.81], [7.1, 0.0, 10.78], [7.12, 1.78, 11.78], [1.78, 0.0, 12.38], [1.78, 1.78, 13.39], [0.0, 1.78, 14.43], [1.78, 0.0, 14.93], [0.0, 0.0, 15.97], [0.0, 1.78, 17.01], [1.78, 0.0, 17.51], [1.78, 1.78, 18.54], [0.0, 1.81, 19.58], [1.78, 0.03, 20.13], [0.03, 0.01, 21.19], [0.29, 1.78, 22.16], [2.1, 0.02, 22.95], [2.34, 1.82, 23.85], [0.58, 1.85, 24.84], [1.76, 3.57, 7.2], [1.76, 5.35, 8.14], [7.11, 5.36, 9.08], [1.76, 3.57, 9.81], [7.1, 3.56, 10.78], [7.12, 5.35, 11.78], [1.78, 3.56, 12.38], [1.78, 5.35, 13.39], [0.0, 5.35, 14.43], [1.78, 3.56, 14.93], [0.0, 3.56, 15.97], [0.0, 5.35, 17.01], [1.78, 3.56, 17.51], [1.78, 5.35, 18.54], [-0.0, 5.38, 19.51], [1.79, 3.58, 20.21], [7.1, 3.51, 21.14], [0.07, 5.34, 21.98], [2.26, 3.73, 23.1], [2.32, 5.39, 24.18], [0.27, 5.56, 24.64], [1.76, 7.14, 7.2], [1.76, 8.92, 8.14], [7.11, 8.92, 9.08], [1.76, 7.14, 9.81], [7.1, 7.13, 10.78], [7.12, 8.91, 11.78], [1.78, 7.13, 12.38], [1.78, 8.91, 13.39], [0.0, 8.91, 14.43], [1.78, 7.13, 14.93], [0.0, 7.13, 15.97], [0.0, 8.91, 17.01], [1.78, 7.13, 17.51], [1.78, 8.91, 18.54], [7.13, 8.89, 19.54], [1.85, 7.11, 20.16], [7.13, 7.15, 21.07], [0.5, 8.9, 22.01], [2.17, 6.98, 22.94], [1.85, 8.85, 23.69], [0.11, 8.6, 24.63], [5.32, 0.01, 7.2], [5.32, 1.79, 8.14], [3.54, 1.79, 9.08], [5.33, 0.01, 9.81], [3.54, 0.0, 10.78], [3.56, 1.78, 11.78], [5.35, 0.0, 12.38], [5.35, 1.78, 13.39], [3.56, 1.78, 14.43], [5.35, 0.0, 14.93], [3.56, 0.0, 15.97], [3.56, 1.78, 17.01], [5.35, 0.0, 17.51], [5.35, 1.78, 18.54], [3.57, 1.76, 19.54], [5.38, 0.01, 20.21], [3.53, 0.02, 21.13], [3.65, 1.81, 22.08], [5.74, -0.02, 22.96], [5.96, 1.74, 23.96], [4.09, 1.79, 24.75], [5.32, 3.57, 7.2], [5.32, 5.35, 8.14], [3.54, 5.36, 9.08], [5.33, 3.57, 9.81], [3.54, 3.56, 10.78], [3.56, 5.35, 11.78], [5.35, 3.56, 12.38], [5.35, 5.35, 13.39], [3.56, 5.35, 14.43], [5.35, 3.56, 14.93], [3.56, 3.56, 15.97], [3.56, 5.35, 17.01], [5.35, 3.56, 17.51], [5.35, 5.35, 18.54], [3.57, 5.32, 19.57], [5.35, 3.54, 20.14], [3.57, 3.61, 21.17], [4.03, 5.35, 22.1], [5.71, 3.45, 22.92], [5.74, 5.38, 23.55], [4.23, 5.65, 24.81], [5.32, 7.14, 7.2], [5.32, 8.92, 8.14], [3.54, 8.92, 9.08], [5.33, 7.14, 9.81], [3.54, 7.13, 10.78], [3.56, 8.91, 11.78], [5.35, 7.13, 12.38], [5.35, 8.91, 13.39], [3.56, 8.91, 14.43], [5.35, 7.13, 14.93], [3.56, 7.13, 15.97], [3.56, 8.91, 17.01], [5.35, 7.13, 17.51], [5.35, 8.91, 18.54], [3.56, 8.97, 19.57], [5.34, 7.16, 20.09], [3.61, 7.12, 21.19], [3.79, 8.94, 22.15], [5.64, 7.28, 22.75], [5.31, 8.94, 23.85], [3.56, 8.79, 24.77], [3.28, 1.9, 46.52], [5.38, 4.11, 46.18], [2.28, 9.71, 46.25], [0.17, 10.31, 44.13], [6.92, 4.25, 44.38], [4.73, 0.99, 44.23], [1.47, 2.58, 44.28], [3.59, 5.4, 43.96], [3.6, 9.59, 44.29], [0.89, 6.29, 44.67], [5.26, 7.96, 44.42], [5.82, 4.19, 42.28], [2.34, 9.42, 42.27], [3.32, 1.84, 41.71], [6.98, 7.14, 41.8], [5.8, 10.22, 41.09], [2.24, 4.87, 41.09], [0.12, 3.91, 39.11], [7.09, 10.18, 39.11], [4.59, 2.71, 39.1], [1.66, 1.11, 39.11], [3.69, 9.25, 39.11], [3.53, 4.84, 39.11], [1.03, 8.06, 39.1], [5.23, 6.46, 39.11], [5.81, 10.22, 37.12], [2.24, 4.87, 37.12], [3.34, 1.85, 36.47], [6.9, 7.19, 36.47], [5.81, 4.16, 35.83], [2.24, 9.51, 35.83], [0.14, 10.5, 33.85], [7.11, 4.22, 33.85], [4.61, 1.0, 33.85], [1.68, 2.6, 33.84], [3.7, 5.15, 33.85], [3.55, 9.57, 33.85], [1.05, 6.34, 33.85], [5.24, 7.95, 33.84], [5.81, 4.16, 31.87], [2.24, 9.51, 31.87], [3.45, 1.88, 31.13], [6.94, 7.24, 31.24], [5.91, 10.39, 30.62], [2.23, 4.82, 30.7], [0.03, 3.59, 29.04], [7.13, 10.23, 28.56], [4.48, 2.73, 28.25], [1.73, 1.1, 28.43], [3.67, 9.36, 28.87], [3.45, 4.77, 28.66], [1.07, 8.1, 28.64], [5.04, 6.49, 28.87], [5.57, 10.25, 26.73], [1.84, 4.96, 26.9], [6.66, 7.04, 26.45]], "largest_force_eV_per_A": 0.055}, "notes_on_the_results": {"warnings": ["Sr₂GeSe₄'s bare levels, and so the dipole, are those of its partly filled plane, and may be far from a real surface's. So may the line-up, where the crystals hardly bond."]}, "run_times": ["structure search with the learned potential PET-MAD and D3 (182 atoms): 742 s on 16 vCPUs (AMD EPYC).", "r²SCAN+rVV10 potentials and edges of a bulk crystal in our DFT code, 2 runs (6 to 14 atoms): 4 to 10 s each on 16 vCPUs (AMD EPYC).", "HSE06 band edges of a bulk crystal in our DFT code, 2 runs (6 to 14 atoms): 7 to 34 s each on 16 vCPUs (AMD EPYC).", "r²SCAN+rVV10 relaxation of a slab in our DFT code, 3 runs (56 to 182 atoms): 72 to 1,063 s each on 16 vCPUs (AMD EPYC).", "r²SCAN+rVV10 single point of a slab in our DFT code, 3 runs (56 to 182 atoms): 110 to 430 s each on 16 vCPUs (AMD EPYC, Intel Xeon)."]}